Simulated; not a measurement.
{"title": "Ordered monolayers of R–SO₃H (R = phenyl) on bare hexagonal La₂O₃(0001)", "method": "Plane-wave PAW DFT in VASP 6.6.1, at 0 K with no vibrations. rev-vdW-DF2 relaxed the structures, and r²SCAN+rVV10, optB88-vdW and BEEF-vdW are single points on those. The three vdW-DFs use VASP's recommended PAW datasets at 500 eV, and r²SCAN+rVV10 harder ones at 600 eV. The single points have real-space projectors, a dipole correction and on a metal a finer mesh of k-points than the relaxations. Smearing is Gaussian, of 0.15 eV on a metal and otherwise 0.03, and energies are extrapolated to none. At each density, rigid molecules with extended chains were packed from random starts, the learned potential PET-MAD-S with D3 relaxed and varied the best of those, and DFT relaxed the lowest few. The free molecule is the lowest of up to four conformers, with its chain extended. A second search on the potential began from the lowest arrangements of the heads and their protons that it had found with ethyl tails.", "known_errors": "This kind of calculation missed our marks against measured monolayers, each of which was compared at its measured density, or else at the one with the lowest energy per molecule. For 33 layers the change of work function was off by 0.5 to 0.6 eV (69 to 87%, by the functional), mostly too negative, which is about as poor as guessing one value. Only 8 of those were measured from a clean face, and there rev-vdW-DF2 was off by 0.4 eV (56%). The tilts of 22 were off by 23° (109%), mostly too large. The thicknesses of 13 were off by 18%, and the densities of 18 by 19%, both mostly too small. The energies are unchecked. A second, harder search of 55 random layers found a packing over 0.1 eV lower for 3 of them, by up to 0.3 eV (16%). It moved their changes of work function, which depend strongly on the packing, by about 0.14 eV (12%) on average, and by up to 1.6 eV. Finer k-points moved 16 layers' energies by at most 0.02 eV (0.3% on average). The layer is a perfect crystal with at most three molecules in its cell, on a flat face. So small a cell can space the heads unevenly, which overstates a layer's crowding. A real layer has disordered chains, domains and pinholes, and may rebuild the face, as thiolates do on Cu, Ag and Au by binding adatoms. The search started from the stated form of the head, with acidic protons free to move, so another form may be lower. No barrier to forming the layer, or to its falling apart, was calculated. The energies leave out the entropy that a gas loses on binding, and any solvent, so they don't by themselves say which density forms. ", "face": {"name": "bare hexagonal La₂O₃(0001)", "made": "The slab was cut from the bulk crystal, with 2 layers of five planes, of which the lowest is held. Its back is bare and relaxed. It keeps the lattice constants of r²SCAN+rVV10, and was relaxed again in each layer's own cell."}, "molecule": {"formula": "C₆H₆O₃S", "smiles": "OS(=O)(=O)c1ccccc1", "R": "phenyl"}, "equation": "R–SO₃H → RSO₃* + H*", "notation": "* marks what is on the face, and a negative energy is downhill from the clean face and the gas. The H* is on one of the face's anions. A tilt is from the face's normal, and the thickness runs from the clean face's highest atom to each molecule's highest, both other than H, and is averaged over the cell's molecules. The change of work function is that of the vacuum level over the face, against that under the slab. It leaves out band bending.", "layers": [{"molecules_per_nm²": 4.99, "area_per_molecule_Å²": 20.0, "molecules_in_the_cell": 2, "k_points": "3×3", "energy_of_the_equation_per_molecule_eV": {"rev-vdW-DF2": -2.35, "r²SCAN+rVV10": -2.73, "optB88-vdW": -2.63, "BEEF-vdW": -1.61}, "energy_per_area_in_rev-vdW-DF2_eV_per_nm²": -11.7, "change_of_work_function_eV": {"rev-vdW-DF2": -1.36, "r²SCAN+rVV10": -1.28, "optB88-vdW": -1.36, "BEEF-vdW": -1.24}, "tilt_of_each_tail_degrees": [15, 10], "thickness_Å": 6.6, "each_molecule's_bonds_to_the_face_Å": ["O–La 2.56, O–La 2.58, O–La 2.70, O–La 2.88, O–La 3.07, O–La 3.18", "O–La 2.54, O–La 2.64, O–La 2.82"], "packings_relaxed_with_the_potential": 450, "DFT's_other_packings_above_it_eV_per_molecule": [0.03, 0.04], "notes_on_the_results": {"doubts": ["One of the face's O has moved by 1.2 Å under the layer, and the values include that change of the face."]}}, {"molecules_per_nm²": 3.74, "area_per_molecule_Å²": 26.7, "molecules_in_the_cell": 2, "k_points": "2×3", "energy_of_the_equation_per_molecule_eV": {"rev-vdW-DF2": -2.84, "r²SCAN+rVV10": -3.15, "optB88-vdW": -3.12, "BEEF-vdW": -2.44}, "energy_per_area_in_rev-vdW-DF2_eV_per_nm²": -10.6, "change_of_work_function_eV": {"rev-vdW-DF2": -1.03, "r²SCAN+rVV10": -0.97, "optB88-vdW": -1.03, "BEEF-vdW": -0.9}, "tilt_of_each_tail_degrees": [44, 2], "thickness_Å": 6.4, "each_molecule's_bonds_to_the_face_Å": ["O–La 2.70, O–La 2.87", "O–La 2.69, O–La 2.79, O–La 2.81, O–La 2.83, O–La 2.98, O–La 3.02"], "packings_relaxed_with_the_potential": 441, "DFT's_other_packings_above_it_eV_per_molecule": [0.03, 0.08], "notes_on_the_results": {"doubts": ["One of the face's O has moved by 1.1 Å under the layer, and the values include that change of the face."]}}, {"molecules_per_nm²": 2.99, "area_per_molecule_Å²": 33.4, "molecules_in_the_cell": 2, "k_points": "2×3", "energy_of_the_equation_per_molecule_eV": {"rev-vdW-DF2": -2.76, "r²SCAN+rVV10": -3.1, "BEEF-vdW": -2.48}, "energy_per_area_in_rev-vdW-DF2_eV_per_nm²": -8.3, "change_of_work_function_eV": {"rev-vdW-DF2": -1.69, "r²SCAN+rVV10": -1.66, "BEEF-vdW": -1.58}, "tilt_of_each_tail_degrees": [3, 1], "thickness_Å": 6.7, "each_molecule's_bonds_to_the_face_Å": ["O–La 2.76, O–La 2.80, O–La 2.88, O–La 2.91, O–La 2.94, O–La 2.98", "O–La 2.64, O–La 2.68, O–La 2.71"], "packings_relaxed_with_the_potential": 379, "DFT's_other_packings_above_it_eV_per_molecule": [0.01, 0.03], "notes_on_the_results": {"doubts": ["optB88-vdW gave no energy, since one of its runs didn't converge or stopped.", "One of the face's O has moved by 1.0 Å under the layer, and the values include that change of the face."]}}], "between_the_densities": {"molecules_per_nm²_with_the_lowest_energy_per_molecule": {"rev-vdW-DF2": 3.74, "r²SCAN+rVV10": 3.74, "BEEF-vdW": 2.99}, "one_density_is_within_0.05_eV_of_the_lowest_in_every_method": true, "energy_of_each_added_molecule_eV": {"from 2.99 to 3.74 per nm²": {"rev-vdW-DF2": -3.2, "r²SCAN+rVV10": -3.3, "BEEF-vdW": -2.3}, "from 3.74 to 4.99 per nm²": {"rev-vdW-DF2": -0.9, "r²SCAN+rVV10": -1.5, "BEEF-vdW": 0.9}}, "note": "An added molecule's energy is a small difference between two layers, which magnifies their errors several times."}, "structure_of_one_layer": {"molecules_per_nm²": 4.99, "cell_Å": [[-5.893, -3.402, 0.0], [0.0, -6.805, 0.0], [0.0, 0.0, 36.0]], "atoms_Å": ["O -1.97 -5.67 1.00 held", "La -3.93 -4.54 1.60 held", "O -3.93 -6.80 3.11 held", "La -1.97 -5.67 4.59 held", "O -3.93 -4.54 5.24 held", "O -2.03 -5.71 7.07", "La -3.94 -4.54 7.75", "O -4.20 -7.14 9.37", "La -2.17 -5.71 10.78", "O -4.19 -4.60 10.56", "O -0.00 -2.27 1.00 held", "La -1.97 -1.14 1.60 held", "O -1.97 -3.40 3.11 held", "La -0.00 -2.27 4.59 held", "O -1.97 -1.14 5.24 held", "O -0.00 -2.20 7.07", "La -1.98 -1.14 7.71", "O -1.76 -3.76 9.39", "La 0.01 -2.63 11.02", "O -1.58 -1.12 10.23", "O -3.93 -2.27 1.00 held", "La -0.00 -4.54 1.60 held", "O -0.00 -6.80 3.11 held", "La -3.93 -2.27 4.59 held", "O -0.00 -4.54 5.24 held", "O -3.86 -2.31 7.04", "La -0.01 -4.50 7.70", "O 0.17 0.34 9.01", "La -3.76 -2.34 10.69", "O -0.04 -4.97 11.66", "O -3.40 -0.57 12.51", "S -2.27 -1.06 13.36", "O -1.82 -2.36 12.82", "O -1.21 -0.08 13.45", "C -2.89 -1.27 15.00", "C -4.17 -0.85 15.35", "C -4.54 -0.86 16.70", "C -3.63 -1.29 17.67", "C -2.37 -1.75 17.30", "C -1.99 -1.75 15.95", "H -4.86 -0.49 14.59", "H -5.53 -0.52 16.99", "H -3.92 -1.28 18.72", "H -1.67 -2.12 18.05", "H -1.02 -2.13 15.63", "O -5.07 -5.39 13.45", "S -4.00 -4.41 13.69", "O -2.72 -4.77 13.08", "O -4.41 -3.05 13.34", "C -3.70 -4.47 15.45", "C -4.73 -4.12 16.32", "C -4.56 -4.30 17.69", "C -3.36 -4.81 18.18", "C -2.32 -5.13 17.30", "C -2.49 -4.97 15.93", "H -5.66 -3.70 15.92", "H -5.37 -4.03 18.38", "H -3.23 -4.96 19.26", "H -1.38 -5.53 17.69", "H -1.70 -5.24 15.22", "H 0.04 -5.34 12.57", "H -0.29 -0.31 9.62"]}, "run_times": ["rev-vdW-DF2 relaxation of a molecule in VASP, with the learned potential PET-MAD-S choosing the steps (16 atoms): 421 s on 32 vCPUs (Intel Xeon).", "single points of a molecule in VASP, in rev-vdW-DF2, optB88-vdW, BEEF-vdW (16 atoms): 269 s on 32 vCPUs (AMD EPYC).", "single points of a molecule in VASP, in r²SCAN+rVV10 (16 atoms): 225 s on 32 vCPUs (AMD EPYC).", "search over packings with the learned potential PET-MAD-S and D3, 21 runs (54 to 82 atoms): 390 to 1,155 s each on 32 vCPUs (AMD EPYC, Intel Xeon).", "rev-vdW-DF2 relaxation in VASP, with the learned potential PET-MAD-S choosing the steps, 9 runs (62 to 82 atoms): 687 to 2,216 s each on 32 vCPUs (AMD EPYC, Intel Xeon).", "rev-vdW-DF2 relaxation in VASP, with the learned potential PET-MAD-S choosing the steps, 6 runs (30 to 50 atoms): 453 to 3,689 s each on 16 vCPUs (AMD EPYC, Intel Xeon).", "single points in VASP, in rev-vdW-DF2, optB88-vdW, BEEF-vdW, 3 runs (62 to 82 atoms): 681 to 3,086 s each on 32 vCPUs (Intel Xeon).", "single points in VASP, in r²SCAN+rVV10, 6 runs (30 to 82 atoms): 914 to 2,161 s each on 32 vCPUs (AMD EPYC, Intel Xeon).", "single points in VASP, in rev-vdW-DF2, with spin, 3 runs (62 to 82 atoms): 609 to 913 s each on 32 vCPUs (AMD EPYC).", "single points in VASP, in rev-vdW-DF2, optB88-vdW, BEEF-vdW, 3 runs (30 to 50 atoms): 2,128 to 2,767 s each on 16 vCPUs (AMD EPYC, Intel Xeon).", "single points in VASP, with no result as it stopped with an error: 4,679 s on 32 vCPUs (AMD EPYC)."]}